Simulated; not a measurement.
{"formula": "SrZnPoO5", "space_group": "C2/c", "property": "Bader charges", "method": {"name": "r²SCAN, with Bader's analysis of the density", "program": "our DFT code", "known_error": "In our tests on over 100 crystals, our DFT code's and VASP's mean charges of an element differed by 0.01 e in the median, and by about 0.3 e at most, in perchlorates, where our DFT code's match a calculation with all the electrons."}, "notes": ["A Bader charge is not an oxidation state: in a salt it's usually smaller, and in an alloy it also counts how the atoms share the space.", "Our own script averages the atoms' charges, and gives any maximum of the density on a bond between two like atoms of a non-metal or metalloid to those atoms.", "The values leave out spin–orbit coupling.", "The remaining notes are on the crystal's structure and ground state.", "Nearly all the compounds of Po from which the hull is built are copies of like elements' compounds, so a missing competing phase is likelier than usual.", "The gap of an oxide of Zn, Cd, In or tetravalent Sn in r²SCAN is often half the real one."], "structure": {"cell": {"a": 6.974, "b": 9.584, "c": 7.723, "beta": 114.16}, "sites": [["Sr", "4e", 0, 0.3353, 0.25], ["Zn", "4e", 0, 0.6915, 0.25], ["Po", "4a", 0, 0, 0], ["O", "4e", 0, 0.0757, 0.25], ["O", "8f", 0.0998, 0.1979, 0.5941], ["O", "8f", 0.1944, 0.4462, 0.9193]], "relaxed_in": "r²SCAN", "starting_structure": "a guess, made by putting other elements into another crystal's structure, with its cell estimated from like compounds, by learned potentials and a fit to DFT's volumes"}, "values": {"mean_charges_e": {"Sr": 1.67, "Zn": 1.35, "Po": 3.01, "O": -1.21}, "mean_basin_volumes_Å3": {"Sr": 17.5, "Zn": 11.2, "Po": 11.8, "O": 15.4}}, "ground_state": {"method": "r²SCAN", "program": "our DFT code", "energy_above_hull_meV_per_atom": 18, "magnetic_order": "none"}, "run_times": {"this_property": ["Our DFT code, r²SCAN single point with Bader charges (16 atoms, 180 k-points): 17 s on 16 vCPUs (Intel Xeon)."]}}